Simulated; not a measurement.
{"formula": "La8SnAs5", "space_group": "I-4", "property": "Bader charges", "method": {"name": "r²SCAN+rVV10, with Bader's analysis of the density", "program": "our DFT code", "known_error": "In our tests on over 100 crystals, our DFT code's and VASP's mean charges of an element differed by 0.01 e in the median, and by about 0.3 e at most, in perchlorates, where our DFT code's match a calculation with all the electrons."}, "notes": ["Sites are numbered by element in the order of the structure's list, and are given only where an element's atoms differ by 0.05 e or more.", "A Bader charge is not an oxidation state: in a salt it's usually smaller, and in an alloy it also counts how the atoms share the space.", "Our own script averages the atoms' charges, and gives any maximum of the density on a bond between two like atoms of a non-metal or metalloid to those atoms.", "Electrons between the atoms, as in an electride, count as an atom's unless the density has a maximum there.", "The values leave out spin–orbit coupling."], "structure": {"cell": {"a": 9.312, "c": 9.231}, "sites": [["La", "8g", 0.0587, 0.3353, 0.9359], ["La", "8g", 0.0708, 0.1865, 0.3085], ["Sn", "2a", 0, 0, 0], ["As", "2c", 0, 0.5, 0.25], ["As", "8g", 0.1307, 0.2415, 0.6263]], "relaxed_in": "r²SCAN+rVV10", "starting_structure": "a guess, made by putting other elements into a known structure and scaling its cell"}, "values": {"mean_charges_e": {"La": 1.32, "Sn": -1.74, "As": -1.77}, "charges_of_unlike_sites_e": {"La1": 1.25, "La2": 1.4}, "mean_basin_volumes_Å3": {"La": 24.5, "Sn": 39.5, "As": 32.9}}, "ground_state": {"method": "r²SCAN+rVV10", "program": "our DFT code", "energy_above_hull_meV_per_atom": 36, "magnetic_order": "none"}, "run_times": {"this_property": ["Our DFT code, r²SCAN+rVV10 single point with Bader charges (14 atoms, 6×6×6 k-mesh): 28 s on 16 vCPUs (AMD EPYC)."]}}